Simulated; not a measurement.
{"material": "amorphous Al₅₄Sc₂₃Si₂₃ oxide", "family": "silicate, aluminate and oxynitride glasses", "design": {"Al": 54, "Mg": 0, "Sr": 0, "La": 0, "Y": 0, "Sc": 23, "Ta": 0, "Ti": 0, "nitrogen": 0}, "nominal_atomic_percent": {"Al": 20.65, "Sc": 8.79, "Si": 8.79, "O": 61.76}, "method": "One small cell of this glass, which a learned potential quenched from the melt. r²SCAN in the DFT code relaxed the atoms without spin, in a cell whose volume the potential had set, and HSE06 was run on the result. A gap lies between a cell's highest filled and lowest empty levels at Γ, so tail and defect states count. The formation energy is from the elements' crystals and O₂ and N₂ molecules, with no correction. The quench is many orders of magnitude faster than any real melt's, and the glass has no hydrogen or pores, so a deposited film may be denser or lighter. This composition may crystallise or unmix when it is really melted.", "check_against_measurements": "None of these values has been checked against measurements.", "atoms_in_the_cell": {"Al": 17, "O": 50, "Sc": 7, "Si": 7}, "shows_crystalline_order": false, "formation_energy_ev_per_atom": -3.182, "r2scan_gap_ev": 4.38, "hse06_gap_ev": 5.54, "relaxation": {"converged": true, "steps": 8, "energy_change_ev": -0.083, "largest_force_left_ev_per_angstrom": 0.016}, "structure_from_the_learned_potential": {"cubic_cell_side_angstrom": 9.966, "positions_angstrom": {"Al": [[3.636, 3.4, 3.06], [9.082, 9.748, 3.982], [6.589, 1.009, 5.069], [8.227, 1.754, 1.944], [0.97, 4.31, 4.694], [3.911, 8.535, 4.841], [8.498, 4.59, 7.763], [9.227, 4.004, 0.227], [6.485, 7.91, 3.158], [3.448, 5.658, 6.648], [1.556, 5.262, 2.06], [9.23, 1.695, 6.299], [5.52, 5.641, 4.602], [1.233, 9.797, 6.755], [3.754, 8.459, 7.859], [0.67, 1.444, 9.448], [6.815, 9.48, 7.71]], "O": [[3.174, 2.12, 6.614], [4.511, 0.351, 0.236], [2.178, 2.352, 9.133], [5.46, 2.302, 5.668], [7.707, 4.675, 9.418], [6.732, 8.948, 9.49], [2.029, 6.428, 3.278], [4.298, 2.641, 1.592], [4.79, 4.535, 3.562], [7.583, 3.499, 1.901], [5.765, 9.156, 2.105], [4.006, 7.317, 9.148], [3.141, 5.035, 8.251], [7.719, 8.612, 4.221], [9.69, 5.417, 4.166], [3.432, 1.82, 3.891], [9.949, 3.969, 8.538], [0.126, 3.177, 5.79], [8.852, 7.133, 9.318], [6.859, 1.29, 0.862], [5.099, 4.901, 6.297], [0.296, 8.269, 4.063], [7.809, 1.309, 3.818], [5.075, 9.636, 7.546], [7.21, 6.794, 1.94], [7.547, 0.839, 6.614], [1.897, 3.872, 3.171], [9.891, 9.797, 9.665], [7.707, 8.103, 7.131], [1.736, 0.644, 1.271], [2.151, 4.809, 5.894], [9.047, 6.042, 6.965], [2.697, 5.456, 0.804], [9.874, 5.062, 1.453], [3.624, 7.414, 6.359], [0.015, 0.423, 5.359], [0.4, 1.341, 7.624], [2.762, 9.84, 5.616], [5.037, 0.084, 4.864], [0.351, 8.251, 7.068], [0.963, 8.12, 1.602], [7.39, 3.647, 6.813], [2.926, 8.863, 3.293], [2.484, 9.638, 8.119], [5.252, 5.295, 0.072], [9.296, 0.196, 2.249], [5.322, 2.874, 8.337], [9.47, 2.311, 0.619], [5.116, 7.35, 4.188], [7.229, 5.908, 4.462]], "Sc": [[5.874, 3.365, 0.534], [3.747, 1.309, 8.518], [3.536, 0.655, 2.069], [7.019, 6.689, 9.949], [8.839, 7.016, 5.121], [8.224, 5.182, 2.79], [1.627, 3.387, 7.445]], "Si": [[3.73, 5.773, 9.609], [5.783, 3.419, 6.857], [3.789, 1.227, 5.375], [0.46, 9.578, 1.17], [6.024, 9.871, 0.672], [1.576, 7.933, 3.116], [9.103, 7.509, 7.798]]}}, "structure_relaxed_by_dft": {"cubic_cell_side_angstrom": 9.966, "positions_angstrom": {"Al": [[3.637, 3.414, 3.062], [9.096, 9.723, 3.971], [6.572, 1.049, 5.07], [8.216, 1.746, 1.939], [0.996, 4.306, 4.67], [3.914, 8.528, 4.855], [8.502, 4.601, 7.776], [9.237, 4.021, 0.221], [6.498, 7.906, 3.149], [3.45, 5.652, 6.65], [1.558, 5.262, 2.042], [9.213, 1.698, 6.252], [5.54, 5.644, 4.621], [1.21, 9.795, 6.754], [3.749, 8.459, 7.879], [0.607, 1.484, 9.399], [6.79, 9.492, 7.704]], "O": [[3.175, 2.092, 6.633], [4.5, 0.347, 0.263], [2.147, 2.341, 9.128], [5.475, 2.352, 5.649], [7.712, 4.683, 9.428], [6.73, 8.965, 9.494], [2.039, 6.415, 3.265], [4.312, 2.655, 1.602], [4.746, 4.573, 3.597], [7.561, 3.483, 1.927], [5.811, 9.17, 2.107], [4.06, 7.303, 9.146], [3.143, 5.037, 8.248], [7.757, 8.564, 4.197], [9.702, 5.405, 4.152], [3.431, 1.835, 3.902], [9.959, 3.97, 8.535], [0.145, 3.17, 5.763], [8.812, 7.141, 9.332], [6.857, 1.302, 0.84], [5.118, 4.925, 6.32], [0.325, 8.251, 4.062], [7.808, 1.31, 3.827], [5.052, 9.645, 7.568], [7.179, 6.755, 1.931], [7.538, 0.835, 6.599], [1.888, 3.866, 3.141], [9.951, 9.815, 9.674], [7.672, 8.105, 7.146], [1.757, 0.683, 1.36], [2.168, 4.791, 5.88], [9.033, 6.054, 6.967], [2.704, 5.45, 0.79], [9.865, 5.057, 1.468], [3.609, 7.415, 6.368], [0.013, 0.419, 5.344], [0.358, 1.356, 7.6], [2.752, 9.824, 5.607], [5.034, 0.096, 4.888], [0.317, 8.26, 7.074], [1.005, 8.144, 1.595], [7.407, 3.649, 6.826], [2.957, 8.838, 3.292], [2.469, 9.635, 8.115], [5.252, 5.26, 0.079], [9.292, 0.196, 2.236], [5.327, 2.866, 8.335], [9.449, 2.32, 0.609], [5.143, 7.359, 4.21], [7.25, 5.873, 4.458]], "Sc": [[5.89, 3.353, 0.521], [3.715, 1.3, 8.531], [3.54, 0.644, 2.09], [6.972, 6.706, 9.945], [8.868, 6.978, 5.107], [8.216, 5.154, 2.79], [1.624, 3.374, 7.417]], "Si": [[3.744, 5.765, 9.604], [5.798, 3.428, 6.866], [3.756, 1.21, 5.375], [0.502, 9.614, 1.186], [6.018, 9.883, 0.67], [1.6, 7.919, 3.101], [9.063, 7.513, 7.809]]}}, "run_times": ["a learned potential's quench at 7 K/ps in LAMMPS, 4 melts to a run, 4 runs (400 atoms): 3,235 to 3,305 s each on 4 vCPUs (Intel Xeon).", "a learned potential's quench of 6 small cells in LAMMPS (81 atoms): 215 s on 4 vCPUs (Intel Xeon).", "r²SCAN relaxation, 6 runs (81 atoms): 21 to 32 s each on 16 vCPUs (AMD EPYC, Intel Xeon).", "r²SCAN single point, 6 runs (81 atoms): 5 to 10 s each on 16 vCPUs (AMD EPYC, Intel Xeon).", "HSE06 single point, 6 runs (81 atoms): 11 to 21 s each on 16 vCPUs (AMD EPYC, Intel Xeon)."]}